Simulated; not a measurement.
{"reaction": "RhCp(CO) + CH4 → RhH(CH3)Cp(CO)", "what": "Oxidative addition in the gas: the metal inserts into the C–H bond of CH4.", "abbreviations": {"Cp": "cyclopentadienyl, C5H5"}, "about": "One reaction of two uncharged molecules in the gas. The first is a precursor for atomic layer or chemical vapour deposition, a fragment of one or the product of its earlier exchanges, and the other a co-reactant, etchant, by-product or radical that it may meet. Such reactions run where doses overlap, and are only analogues of those on a surface. The reaction was listed by rule, so the same pair may react faster in another way, and its molecules may never have been made. Each is taken as a monomer, though some, such as BH3 and many of Al's, dimerise. Formulas show which atoms are joined, and no multiple bonds.", "method": {"program": "PySCF 2.15.1, in Gaussian basis sets with density fitting. Elements beyond Kr have scalar-relativistic core potentials, and lighter ones no relativity.", "search": "The learned potential OrbMol-v2 searched each molecule's shapes, conformers and spins. It sought the path from random guesses with the bonds half made, and by drawing the free molecules together, and followed each saddle down on both sides. Isomers of one complex are taken to interconvert freely.", "structures": "The lowest few forms of each molecule and the lowest path's saddles were relaxed in ωB97X-D3(BJ), in def2-TZVP with def2-SVP on C and H. So were that path's intermediates, and the reactants' complex and the deepest one where the potential binds them by over 34 kJ/mol, in one whole spin. That functional also gave the harmonic vibrations (by finite differences), the dipoles, the Mayer bond orders and the Hirshfeld charges, whose free atoms are spherical, spin-restricted Hartree–Fock ones.", "energies": "Single points on those structures in def2-TZVPD, with no counterpoise correction. ωB97M-V is the main method, and each molecule has the spin that is lowest in it. Open shells are unrestricted, and so is a singlet saddle, pair's complex or molecule with a partly filled d shell, where ωB97X-D3(BJ) finds that lower. Those states were tested for stability only in that functional, from which the others start. The d⁰ molecules of Cr, Ru and Os were tested too, unless a doubt says otherwise, but are taken as open shells only where all four functionals prefer that by 8 kJ/mol or more, since exact exchange favours it. Other singlet molecules are restricted and untested. r²SCAN has no exact exchange, and usually puts barriers too low. Spin–orbit coupling is left out, but for the levels of free O, OH and halogen atoms, which are from separate first-order PBE0 runs in our DFT code.", "CCSD(T)": "On restricted Hartree–Fock orbitals with a frozen core, in def2-TZVPP, plus MP2's change on going to def2-QZVPP. It isn't extrapolated to a complete basis. Transition metals' outer s and p shells, and the d shells of Ga to Br and In to I, are correlated in these valence bases with no counterpoise correction, which overbinds their saddles and complexes (by up to 26 kJ/mol, or 39%, in a few tests in MP2).", "thermal_terms": "Ideal gases at 1 bar, of rigid rotors with unscaled harmonic vibrations, each in one conformer. The entropy of modes under about 100 cm⁻¹ is damped by Grimme's formula. All the methods share these terms.", "rates": "Transition-state theory from the free reactants over each saddle, with Eckart's tunnelling. That is in series with their meeting, as hard spheres 5 Å across, and with the products' parting, by detailed balance with such a meeting (or for a single product, with its falling apart at kT/h). They're forward rates, in the limit of high pressure, with any complex in a steady state. An error of 10 kJ/mol changes one eightfold at 300 °C. The shared entropies' error can be tenfold too, and isn't in the spread."}, "known_errors": ["Against measurements on small molecules, ωB97M-V missed three of our five marks. Its reaction enthalpies are off by 7 kJ/mol on average (8%) in 27 cases with no transition metal, which passed, and by 20 (24%) in 14 with one, which missed. Its 16 rates of abstraction are off threefold on average, which passed. Its 12 other rates are off twentyfold, and their changes between like cases by 106%, which missed. The worst are its only two of transition metals: Ti(NMe2)4 with NH3 is ten million times too slow, for no known reason, and Fe(CO)4 with H2, which changes spin, 20,000 times too fast. Its 20 activation energies are off by 7 kJ/mol (42%), which missed. In that order CCSD(T), which lacks that Ti case, is off by 6%, 16%, elevenfold, eightfold and 21%. Four more cases have no calculated rate. Nearly all the rates are of silanes and germanes, and none is of Mo, W, Ru, Rh or Ir, nor of an exchange between centres, a silylation, an addition to an oxo or a transfer of O.", "In 47 random cases with a rate, most of them small, a separate search from other random starts gave one over ten times higher in 1 (2%), by 300,000 times, and over ten times lower in 2.", "DFT refines only the potential's lowest saddle for a stage, unless that fails. "], "molecules": {"RhCp(CO)": {"spin": "singlet", "other_spins_over_it_kJ_mol": {"triplet": {"ωB97M-V": 2.1, "PW6B95-D3(BJ)": 2.7, "PBE0-D3(BJ)": -0.2, "r²SCAN-D4": -1.4}}, "charges_e": ["Rh +0.22"], "dipole_D": 2.07, "symmetry_number": 1}, "CH4": {"spin": "singlet", "reacting_bonds": ["C–H 1.10 Å, order 1.00"], "dipole_D": 0.0, "symmetry_number": 12}, "RhH(CH3)Cp(CO)": {"spin": "singlet", "reacting_bonds": ["Rh–C 2.08 Å, order 0.96", "Rh–H 1.54 Å, order 0.86"], "charges_e": ["Rh +0.32"], "dipole_D": 2.06, "symmetry_number": 1}}, "the_parted_bond_in_the_product": "C–H 2.36 Å, order 0.05", "reaction_enthalpy_at_298_K_kJ_mol": {"ωB97M-V": -67.0, "PW6B95-D3(BJ)": -57.3, "PBE0-D3(BJ)": -72.5, "r²SCAN-D4": -90.1, "CCSD(T)": -81.0, "range": "32.8 kJ/mol, 45% of their mean size", "signs": "agree"}, "of_which_zero_point_kJ_mol": 6.6, "reaction_entropy_at_298_K_J_mol_K": -146.6, "ωB97M-V_reaction_free_energy_at_1_bar_kJ_mol": {"100 °C": -12.2, "200 °C": 2.5, "300 °C": 17.1, "400 °C": 31.3}, "paths": [{"whole_spin": "singlet", "tries": 184, "path": "The lowest found. A lower one may exist.", "stages": [{"no_barrier": "On the potential the free reactants can fall together into an intermediate with both the old and the new bonds with no barrier. ωB97X-D3(BJ) single points at 21 places on that approach, from +6 to -56 kJ/mol over those molecules in their lowest spins, show none over 4 kJ/mol, though one between two of them wouldn't show, and that functional and basis tend to bind more than ωB97M-V does."}, {"saddle_between": "an intermediate with both the old and the new bonds and the product, by descents on the potential, whose saddle is like this one", "imaginary_mode_cm-1": "844i", "enthalpy_over_the_free_reactants_at_298_K_kJ_mol": {"ωB97M-V": -25.9, "PW6B95-D3(BJ)": -18.7, "PBE0-D3(BJ)": -34.1, "r²SCAN-D4": -44.9, "CCSD(T)": -39.9, "range": "26.2 kJ/mol, 80% of their mean size", "signs": "agree"}, "of_which_zero_point_kJ_mol": 1.9, "entropy_at_298_K_J_mol_K": -140.8, "parting": ["C–H 1.49 Å, order 0.37"], "forming": ["Rh–C 2.17 Å, order 0.66", "Rh–H 1.57 Å, order 0.61"], "charge_on_the_first_reactants_atoms_e": 0.05, "structure_Å": "Rh 0.00 0.00 0.00; C 0.76 -1.86 -1.15; H 0.72 -1.96 -2.23; C 1.83 -1.37 -0.39; H 2.78 -0.99 -0.78; C 1.43 -1.39 1.00; H 2.06 -1.09 1.84; C 0.15 -1.99 1.10; H -0.41 -2.19 2.01; C -0.32 -2.19 -0.23; H -1.28 -2.62 -0.52; C -1.49 0.77 -0.77; O -2.41 1.26 -1.24; C 0.98 1.92 0.18; H 1.44 1.90 -0.82; H 0.40 2.85 0.26; H 1.79 1.95 0.93; H 0.00 1.19 1.02"}], "lowest_complexes_found": [{"what": "an intermediate with both the old and the new bonds", "enthalpy_over_the_free_reactants_at_298_K_kJ_mol": {"ωB97M-V": -48.0, "PW6B95-D3(BJ)": -43.6, "PBE0-D3(BJ)": -50.0, "r²SCAN-D4": -53.1, "range": "9.5 kJ/mol, 20% of their mean size", "signs": "agree"}, "entropy_at_298_K_J_mol_K": -124.7, "parting": ["C–H 1.14 Å, order 0.82"], "forming": ["Rh–C 2.47 Å, order 0.25", "Rh–H 1.87 Å, order 0.20"], "charge_on_the_first_reactants_atoms_e": -0.04}]}], "rates": {"°C": [100, 200, 300, 400], "log10_rate_constant_cm3_per_molecule_and_s": {"ωB97M-V": [-10.2, -10.8, -11.1, -11.4], "PW6B95-D3(BJ)": [-11.2, -11.6, -11.8, -11.9], "PBE0-D3(BJ)": [-9.4, -10.0, -10.4, -10.7], "r²SCAN-D4": [-9.2, -9.3, -9.6, -10.0], "CCSD(T)": [-9.3, -9.5, -9.9, -10.3], "range": [2.0, 2.3, 2.2, 1.9]}, "ωB97M-V_log10_chance_per_collision": [-1.0, -1.6, -2.0, -2.2], "ωB97M-V_limited_at_300_°C_by": "a saddle", "ωB97M-V_tunnelling_factor_at_the_highest_saddle": [1.0, 1.0, 1.0, 1.0]}, "doubts": ["A single product has to lose its energy in collisions, so at a reactor's low pressure the rate can be far lower, or the product may fall apart in another way.", "Some of these results are doubtful; see the notes after them."], "notes_on_the_results": {"doubts": ["Its highest saddle lies below the free reactants in electronic energy, where transition-state theory overstates the rate."]}, "run_times": ["search over shapes, conformers and spins, with the learned potential OrbMol-v2, 3 runs (5 to 18 atoms): 9 to 91 s each on 4 vCPUs (Intel Xeon).", "ωB97X-D3(BJ) relaxations and vibrations, and single points in four functionals, in PySCF, 2 runs (13 to 18 atoms): 1,260 to 1,894 s each on 8 vCPUs (AMD EPYC).", "ωB97X-D3(BJ) relaxations and vibrations, and single points in four functionals, in PySCF (5 atoms): 15 s on 4 vCPUs (AMD EPYC).", "search for a reaction's path, with the learned potential OrbMol-v2, 2 runs (18 atoms): 480 to 727 s each on 16 vCPUs (AMD EPYC).", "ωB97X-D3(BJ) single points along a path, in PySCF (18 atoms): 559 s on 8 vCPUs (AMD EPYC).", "ωB97X-D3(BJ) saddle search and vibrations, and single points in four functionals, in PySCF (18 atoms): 772 s on 8 vCPUs (AMD EPYC).", "ωB97X-D3(BJ) relaxation of a complex, its vibrations, and single points in four functionals, in PySCF (18 atoms): 1,205 s on 8 vCPUs (AMD EPYC).", "CCSD(T) in a triple-zeta basis, and MP2 in that and a quadruple-zeta one, in PySCF, 2 runs (18 atoms): 3,604 to 4,221 s each on 32 vCPUs (AMD EPYC).", "CCSD(T) in a triple-zeta basis, and MP2 in that and a quadruple-zeta one, in PySCF (13 atoms): 2,704 s on 16 vCPUs (Intel Xeon).", "CCSD(T) in a triple-zeta basis, and MP2 in that and a quadruple-zeta one, in PySCF (5 atoms): 7 s on 4 vCPUs (AMD EPYC)."]}